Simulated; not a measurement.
{"formula": "La2Ni3Si6", "space_group": "Cmmm", "property": "orbital make-up of the electronic states", "method": {"name": "r²SCAN, with Löwdin's projections of the states", "program": "our DFT code", "known_error": "In our tests on 61 crystals, our DFT code and VASP agreed within 0.05 eV on a centre and 1 point on a share nine times in ten, but another choice of orbitals often changes a share by 10 to 60% of itself, and typically moves a centre by 0.1 eV, or by 0.3 for an early metal's d and 0.7 for a metal's p."}, "notes": ["Our DFT code projects the states on free atoms' orbitals, made orthogonal by Löwdin's method, and our own script averages over energy, so counts and shares are approximate.", "A shell's centre is the mean energy of the middle 80% of its filled states, over all its element's atoms, and its marks are the means around their 10% and 90% points. Its count includes its share of the bonds, so a formally empty shell has one too.", "Energies are from the Fermi level, and states are counted down to −12 eV, or −17 for La 5d and Si 3p. A shell may have gaps between its marks, so its centre is a mean and needn't be a level. Weight in a distant band can pull a mark far out, and the centre too.", "Densities of states are of both spins, and are converged to about 5%, except beside narrow peaks and in dips. Those at the Fermi level are averaged over about 0.1 eV, so beside a steep edge they take in its tail.", "The rest of the states lies in shells that aren't named, such as most elements' outer s, or in no orbital, as between the atoms. Most metals' empty p shells aren't projected on, so their neighbours' counts and shares take in part of that weight.", "The d shell of La is wide enough to take in part of the neighbours' states, so its weight in the filled states and at the Fermi level can be too high.", "The f shell of La is empty in the free atom, so its count is mixed in from other states, and its weight in the filled states and at the Fermi level depends much on the projection."], "values": {"filled_shells": {"La 5d": {"electrons_per_atom": 2.4, "centre_eV": -2.91, "lower_mark_eV": -8.2, "upper_mark_eV": -0.5}, "La 4f": {"electrons_per_atom": 0.2, "centre_eV": -1.99, "lower_mark_eV": -5.6, "upper_mark_eV": -0.3}, "Ni 3d": {"electrons_per_atom": 8.9, "centre_eV": -2.52, "lower_mark_eV": -4.2, "upper_mark_eV": -1.2}, "Si 3p": {"electrons_per_atom": 2.8, "centre_eV": -3.77, "lower_mark_eV": -8.8, "upper_mark_eV": -1.0}}, "states_at_the_fermi_level_per_eV_per_atom": 0.27, "mean_states_per_eV_per_atom_in_ranges_from_the_fermi_level": {"−1.5 to 0 eV": 0.57, "−0.3 to 0 eV": 0.34, "0 to 0.3 eV": 0.24, "0 to 1.5 eV": 0.27}, "shares_at_the_fermi_level_percent": {"Si 3p": 31, "Ni 3d": 29, "La 5d": 25, "La 4f": 4, "the rest": 11}, "states_at_the_fermi_level_per_eV_per_atom_of_its_element": {"La 5d": 0.37, "La 4f": 0.061, "Ni 3d": 0.29, "Si 3p": 0.15}}, "structure": {"cell": {"a": 4.058, "b": 21.705, "c": 4.129}, "sites": [["La", "4i", 0, 0.1661, 0], ["Ni", "2a", 0, 0, 0], ["Ni", "4j", 0, 0.39, 0.5], ["Si", "4i", 0, 0.4427, 0], ["Si", "4j", 0, 0.0572, 0.5], ["Si", "4j", 0, 0.2815, 0.5]], "relaxed_in": "r²SCAN", "starting_structure": "a guess, made by putting other elements into another crystal's structure, and relaxing or resizing it with learned potentials"}, "ground_state": {"method": "r²SCAN", "program": "our DFT code", "energy_above_hull_meV_per_atom": 0, "magnetic_order": "none"}, "notes_on_the_results": {"notes": ["Within 1.5 eV of the Fermi level the density of states, per eV and atom and averaged over about 0.1 eV, is highest (0.88) at the lower end of that range. Within 1.5 eV of the Fermi level it is lowest (0.21) at +0.55 eV."]}, "run_times": {"this_property": ["Our DFT code, r²SCAN single point with density of states (11 atoms, 9×9×9 k-mesh, 4,624-point k-mesh for the density of states): 51 s on 16 vCPUs (AMD EPYC)."]}}